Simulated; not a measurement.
{"formula": "Be4B6O12S", "space_group": "I-43m", "property": "effective masses", "method": {"name": "r²SCAN without spin–orbit coupling or phonons, as the bare bands' conductivity masses, averaged over each edge's carriers at 300 K", "program": "The DFT code and BoltzTraP2 26.3.1", "known_error": "We have no test on bands as narrow as its holes', whose masses depend strongly on the functional, and whose real carriers often hop as small polarons, while in our tests the electrons' masses of 12 semiconductors were 8% off HSE06's."}, "notes": ["The distance to the next band is the least at one k-point, among the states within 0.1 eV of the edge.", "Spin–orbit coupling splits a degenerate valence top, and in our tests on nine cubic crystals made the holes' density-of-states mass 1.8 times lighter.", "The remaining notes are on the crystal's structure and ground state.", "The gap in r²SCAN is typically 20 to 30% too narrow, by our tests."], "values": {"electron_mass_mₑ": 1.5, "electron_density_of_states_mass_mₑ": 1.5, "effective_density_of_conduction_states_at_300_K_per_cm3": 4.6e+19, "conduction_bottom_at": "Γ", "distance_to_the_next_conduction_band_eV": 0.15, "hole_mass_mₑ": 3.7, "hole_density_of_states_mass_mₑ": 19, "effective_density_of_valence_states_at_300_K_per_cm3": 2e+21, "valence_top_at": "Γ", "distance_to_the_next_valence_band_eV": 0.0}, "structure": {"cell": {"a": 7.159}, "sites": [["Be", "8c", 0.1755, 0.1755, 0.1755], ["B", "12d", 0.25, 0.5, 0], ["O", "24g", 0.1367, 0.1367, 0.3973], ["S", "2a", 0, 0, 0]], "relaxed_in": "r²SCAN", "starting_structure": "a guess, made by putting other elements into another crystal's structure, and relaxing or resizing it with learned potentials"}, "ground_state": {"method": "r²SCAN", "program": "dft", "energy_above_hull_meV_per_atom": 0, "magnetic_order": "none"}, "notes_on_the_results": {"notes": ["Three bands meet at the valence top, to within 5 meV."]}, "run_times": {"this_property": ["r²SCAN single point with band energies, 2 runs (23 atoms, 4×4×4 k-mesh): 6 s (bands at 1 k-point) and 14 s (bands at 20 k-points) on 4 vCPUs (Intel Xeon).", "r²SCAN single point with band energies, 4 runs (23 atoms, 4×4×4 k-mesh): from 11 s (bands at 243 k-points) to 32 s (bands at 320 k-points) on 16 vCPUs (Intel Xeon), summing to 89 s.", "BoltzTraP2, band interpolation and Boltzmann transport (23 atoms, 6 bands, 339 irreducible k-points): 6 s on 4 vCPUs (AMD EPYC).", "Together these used 25 vCPU-minutes."]}}